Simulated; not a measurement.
{"formula": "Ba6Nb2O11", "space_group": "P1", "property": "surface energy and band edges", "of": {"face": "(1 0 2)", "terminations": ["2 O, with BaNbO3 at 0.45 Å beneath it as cut", "Ba2O3, with Ba2O at 0.33 Å beneath it as cut"]}, "method": {"name": "r²SCAN on a slab", "program": "dft"}, "notes": ["The slab's two sides differ, so its energy and stress are their means, and any pair of numbers is in the order of the terminations.", "The slab is bare and stoichiometric. A learned potential (PET-OMat) chose its cut.", "The remaining notes are on the crystal's structure and ground state.", "In a wide-gap oxide of Ti, V, Nb, Ta, Mo or W, the gap in r²SCAN is typically 0 to 15% below the measured edge of absorption, by our tests."], "caution": "Some of these results are doubtful; see the notes after them.", "values": {"mean_surface_energy_J_per_m2": null, "ionisation_energy_eV": null, "electron_affinity_eV": null}, "structure": {"cell": {"a": 6.188, "b": 6.196, "c": 20.402, "alpha": 91.09, "beta": 97.44, "gamma": 119.54}, "sites": [["Ba", "1a", 0, 0, 0], ["Ba", "1a", 0.0391, 0.4949, 0.6838], ["Ba", "1a", 0.1097, 0.0774, 0.1837], ["Ba", "1a", 0.1797, 0.0384, 0.3732], ["Ba", "1a", 0.2681, 0.6294, 0.8735], ["Ba", "1a", 0.3885, 0.1807, 0.7159], ["Ba", "1a", 0.4752, 0.7615, 0.2161], ["Ba", "1a", 0.5282, 0.7223, 0.4058], ["Ba", "1a", 0.6174, 0.2939, 0.9053], ["Ba", "1a", 0.659, 0.8078, 0.5894], ["Ba", "1a", 0.7249, 0.3666, 0.0888], ["Ba", "1a", 0.9385, 0.4379, 0.5006], ["Nb", "1a", 0.2952, 0.1173, 0.5447], ["Nb", "1a", 0.3641, 0.6821, 0.0447], ["Nb", "1a", 0.7561, 0.3992, 0.2947], ["Nb", "1a", 0.8281, 0.8347, 0.7946], ["O", "1a", 0.0058, 0.5313, 0.3712], ["O", "1a", 0.0275, 0.4567, 0.9885], ["O", "1a", 0.1259, 0.8378, 0.6024], ["O", "1a", 0.1973, 0.9927, 0.8256], ["O", "1a", 0.1991, 0.7991, 0.1048], ["O", "1a", 0.2346, 0.3456, 0.6014], ["O", "1a", 0.3136, 0.4092, 0.1038], ["O", "1a", 0.3648, 0.8955, 0.4895], ["O", "1a", 0.4165, 0.9578, 0.9868], ["O", "1a", 0.4411, 0.4004, 0.2946], ["O", "1a", 0.4591, 0.6219, 0.7634], ["O", "1a", 0.4641, 0.387, 0.4854], ["O", "1a", 0.5226, 0.5571, 0.985], ["O", "1a", 0.5734, 0.0609, 0.3259], ["O", "1a", 0.6245, 0.2343, 0.6042], ["O", "1a", 0.7032, 0.9018, 0.0988], ["O", "1a", 0.7678, 0.9583, 0.8715], ["O", "1a", 0.8066, 0.2653, 0.2181], ["O", "1a", 0.8288, 0.5202, 0.7948], ["O", "1a", 0.8851, 0.738, 0.2636], ["O", "1a", 0.8872, 0.01, 0.7181], ["O", "1a", 0.9589, -0.0014, 0.4858]], "relaxed_in": "r²SCAN", "starting_structure": "a guess, made by putting other elements into another crystal's structure, and relaxing or resizing it with learned potentials", "slab": {"atoms": 190, "thickness_A": 22.1, "surface_cell": {"a": 6.2, "b": 24.54, "gamma": 91.1}}}, "ground_state": {"method": "r²SCAN", "program": "dft", "energy_above_hull_meV_per_atom": 0, "magnetic_order": "none"}, "notes_on_the_results": {"notes": ["Those differ slightly, which adds to the error of any difference between the runs, and can by itself fail a check.", "As cut, the slab has an electric field inside, from a polar cut or from charge that passes between its sides, and it wasn't relaxed. Another termination of this face needn't have one. Such a field tilts a slab's levels, and makes its energy depend on its thickness. So its figures are unreliable, and none is given as a value.", "The cut breaks 16.4 Ba–O (2.56 to 2.93 Å) and 2.6 Nb–O (1.95 to 2.03 Å) bonds per nm², besides 2.6 Ba–O (3.43 to 3.49 Å) contacts, for the two new faces together."], "on_the_method": {"known_error": "None applies, since it gives no value."}}, "run_times": {"this_property": ["The learned potential PET-OMat, first guess at the structure, which DFT may not use (38 atoms): 11 s on 4 vCPUs (AMD EPYC).", "The learned potential PET-OMat, screening and relaxations of candidate slabs, 7 runs: from 1.9 min (at most 128 atoms, 1 face) to 11 min (at most 128 atoms, 15 faces) on 16 vCPUs (AMD EPYC), summing to 35 min.", "r²SCAN single point, 26 runs: from 15 s (38 atoms, 16 k-points) to 8.8 min (114 atoms, 27 k-points, cell with vacuum) on 16 vCPUs (AMD EPYC), summing to 88 min.", "r²SCAN single point, 6 runs (cell with vacuum): from 11 min (190 atoms, 27 k-points) to 15 min (228 atoms, 18 k-points) on 32 vCPUs (AMD EPYC), summing to 75 min.", "r²SCAN single point, 4 runs (76 atoms, cell with vacuum): from 6.6 min (16 k-points) to 36 min (81 k-points) on 16 vCPUs (AMD EPYC), summing to 82 min.", "r²SCAN single point with band energies (38 atoms, 16 k-points, bands at 1 k-point): 15 s on 16 vCPUs (AMD EPYC).", "r²SCAN single point with band energies (38 atoms, 9 k-points, bands at 1 k-point): 29 s on 4 vCPUs (AMD EPYC).", "HSE06 single point with band energies (38 atoms, 9 k-points, bands at 5 k-points): 70 s on 16 vCPUs (AMD EPYC).", "Together these used 95 vCPU-hours.", "These runs were for 12 cuts of its faces together."]}}